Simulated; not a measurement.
{"series": "Adsorption of Cl on fluorinated SiO₂", "what_changes": "its form and face", "about": "These values are gathered from the members' own records, and the series may have further members that aren't given here. A pair of members is compared in the methods that have both. The methods disagree on it if two put it in opposite orders, each by more than any stated margin, and it's otherwise too close to tell if one is within that margin. Signs are counted likewise. A percentage is null where the mean size is within the margin. Agreement between methods doesn't show that they're right.", "quantities": [{"quantity": "adsorption energy, in eV", "methods_and_checks": ["Plane-wave PAW DFT, with one adsorbate in a periodic slab's cell. A learned potential proposed the poses, r²SCAN+rVV10 relaxed the best, and the other functionals took its lowest structure, which they relaxed again on metals and left as it was elsewhere, so another form may be lower in them. Each value is for the lowest structure found in which the adsorbate stays whole, counted from the clean slab and the free adsorbate, and is negative for binding. A member that reacted in every start, or in effect in its lowest structure, is missing. Reactions weren't searched for and no barrier was calculated, so a member with no remark on a lower product may be only metastable too. Members can also differ in their cell, as each one's coverage shows, and unlike surfaces in their slab's thickness and in how fully they're ended."], "members": [{"member": "α-quartz SiO₂(0001) with 9.7 F per nm²", "note": "0.7 per nm²; no bond to the surface; its class is unchecked against measurements", "r²SCAN+rVV10": -0.19, "rev-vdW-DF2": -0.14, "RPBE-D3": -0.11, "HSE06-D3": -0.15, "ωB97M-V": -0.1}, {"member": "α-cristobalite SiO₂(101) with 4.9 F per nm²", "note": "0.6 per nm²; no bond to the surface; its class is unchecked against measurements", "r²SCAN+rVV10": -0.23, "rev-vdW-DF2": -0.21, "RPBE-D3": -0.17, "HSE06-D3": -0.17, "ωB97M-V": -0.12}, {"member": "amorphous SiO₂ with 4.1 F per nm²", "note": "0.7 per nm²; no bond to the surface, reaching below the outermost atoms; counted from a metastable form of the clean slab; its class is unchecked against measurements", "r²SCAN+rVV10": -0.38, "rev-vdW-DF2": -0.4, "RPBE-D3": -0.32, "HSE06-D3": -0.32, "ωB97M-V": -0.25}], "agreement": {"margin": 0.05, "all methods": {"on_each_member's_sign": {"agree": 3, "disagree": 0}, "on_each_pair's_order": {"agree": 2, "disagree": 0, "too_close_to_tell": 1}}, "rev-vdW-DF2 against r²SCAN+rVV10": {"on_each_member's_sign": {"agree": 3, "disagree": 0}, "on_each_pair's_order": {"agree": 2, "disagree": 0, "too_close_to_tell": 1}, "mean_difference": 0.0167, "mean_absolute_difference_as_percent_of_the_mean_size": 11.3, "mean_absolute_difference_in_changes_between_members_as_percent_of_their_mean_size": 36.8}, "RPBE-D3 against r²SCAN+rVV10": {"on_each_member's_sign": {"agree": 3, "disagree": 0}, "on_each_pair's_order": {"agree": 2, "disagree": 0, "too_close_to_tell": 1}, "mean_difference": 0.0667, "mean_absolute_difference_as_percent_of_the_mean_size": 25.0, "mean_absolute_difference_in_changes_between_members_as_percent_of_their_mean_size": 10.5}, "HSE06-D3 against r²SCAN+rVV10": {"on_each_member's_sign": {"agree": 3, "disagree": 0}, "on_each_pair's_order": {"agree": 2, "disagree": 0, "too_close_to_tell": 1}, "mean_difference": 0.0533, "mean_absolute_difference_as_percent_of_the_mean_size": 20.0, "mean_absolute_difference_in_changes_between_members_as_percent_of_their_mean_size": 10.5}, "ωB97M-V against r²SCAN+rVV10": {"on_each_member's_sign": {"agree": 3, "disagree": 0}, "on_each_pair's_order": {"agree": 2, "disagree": 0, "too_close_to_tell": 1}, "mean_difference": 0.11, "mean_absolute_difference_as_percent_of_the_mean_size": 41.2, "mean_absolute_difference_in_changes_between_members_as_percent_of_their_mean_size": 21.1}}}]}